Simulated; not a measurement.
{"reaction": "GeH4 + SiF2 → GeH3SiHF2", "what": "Insertion in the gas: SiF2 inserts into the Ge–H bond.", "about": "One reaction of two uncharged molecules in the gas. The first is a precursor for atomic layer or chemical vapour deposition, a fragment of one or the product of its earlier exchanges, and the other a co-reactant, etchant, by-product or radical that it may meet. Such reactions run where doses overlap, and are only analogues of those on a surface. The reaction was listed by rule, so the same pair may react faster in another way, and its molecules may never have been made. Each is taken as a monomer, though some, such as BH3 and many of Al's, dimerise. Formulas show which atoms are joined, and no multiple bonds.", "method": {"program": "PySCF 2.15.1, in Gaussian basis sets with density fitting. Elements beyond Kr have scalar-relativistic core potentials, and lighter ones no relativity.", "search": "The learned potential OrbMol-v2 searched each molecule's shapes, conformers and spins. It sought the path from random guesses with the bonds half made, and by drawing the free molecules together, and followed each saddle down on both sides. Isomers of one complex are taken to interconvert freely.", "structures": "The lowest few forms of each molecule and the lowest path's saddles were relaxed in ωB97X-D3(BJ), in def2-TZVP with def2-SVP on C and H. So were that path's intermediates, and the reactants' complex and the deepest one where the potential binds them by over 34 kJ/mol, in one whole spin. That functional also gave the harmonic vibrations (by finite differences), the dipoles, the Mayer bond orders and the Hirshfeld charges, whose free atoms are spherical, spin-restricted Hartree–Fock ones.", "energies": "Single points on those structures in def2-TZVPD, with no counterpoise correction. ωB97M-V is the main method, and each molecule has the spin that is lowest in it. Open shells are unrestricted, and so is a singlet saddle, pair's complex or molecule with a partly filled d shell, where ωB97X-D3(BJ) finds that lower. Those states were tested for stability only in that functional, from which the others start. The d⁰ molecules of Cr, Ru and Os were tested too, unless a doubt says otherwise, but are taken as open shells only where all four functionals prefer that by 8 kJ/mol or more, since exact exchange favours it. Other singlet molecules are restricted and untested. r²SCAN has no exact exchange, and usually puts barriers too low. Spin–orbit coupling is left out, but for the levels of free O, OH and halogen atoms, which are from separate first-order PBE0 runs in our DFT code.", "CCSD(T)": "On restricted Hartree–Fock orbitals with a frozen core, in def2-TZVPP, plus MP2's change on going to def2-QZVPP. It isn't extrapolated to a complete basis. Transition metals' outer s and p shells, and the d shells of Ga to Br and In to I, are correlated in these valence bases with no counterpoise correction, which overbinds their saddles and complexes (by up to 26 kJ/mol, or 39%, in a few tests in MP2).", "thermal_terms": "Ideal gases at 1 bar, of rigid rotors with unscaled harmonic vibrations, each in one conformer. The entropy of modes under about 100 cm⁻¹ is damped by Grimme's formula. All the methods share these terms.", "rates": "Transition-state theory from the free reactants over each saddle, with Eckart's tunnelling. That is in series with their meeting, as hard spheres 5 Å across, and with the products' parting, by detailed balance with such a meeting (or for a single product, with its falling apart at kT/h). They're forward rates, in the limit of high pressure, with any complex in a steady state. An error of 10 kJ/mol changes one eightfold at 300 °C. The shared entropies' error can be tenfold too, and isn't in the spread."}, "known_errors": ["Against measurements on small molecules, ωB97M-V missed three of our five marks. Its reaction enthalpies are off by 7 kJ/mol on average (8%) in 27 cases with no transition metal, which passed, and by 20 (24%) in 14 with one, which missed. Its 16 rates of abstraction are off threefold on average, which passed. Its 12 other rates are off twentyfold, and their changes between like cases by 106%, which missed. The worst are its only two of transition metals: Ti(NMe2)4 with NH3 is ten million times too slow, for no known reason, and Fe(CO)4 with H2, which changes spin, 20,000 times too fast. Its 20 activation energies are off by 7 kJ/mol (42%), which missed. In that order CCSD(T), which lacks that Ti case, is off by 6%, 16%, elevenfold, eightfold and 21%. Four more cases have no calculated rate. Nearly all the rates are of silanes and germanes, and none is of Mo, W, Ru, Rh or Ir, nor of an exchange between centres, a silylation, an addition to an oxo or a transfer of O.", "In 47 random cases with a rate, most of them small, a separate search from other random starts gave one over ten times higher in 1 (2%), by 300,000 times, and over ten times lower in 2.", "DFT refines only the potential's lowest saddle for a stage, unless that fails. "], "molecules": {"GeH4": {"spin": "singlet", "reacting_bonds": ["Ge–H 1.53 Å, order 0.96"], "charges_e": ["Ge +0.24"], "dipole_D": 0.0, "symmetry_number": 12}, "SiF2": {"spin": "singlet", "dipole_D": 1.09, "symmetry_number": 2}, "GeH3SiHF2": {"spin": "singlet", "reacting_bonds": ["Ge–Si 2.36 Å, order 0.96", "Si–H 1.48 Å, order 0.94"], "charges_e": ["Ge +0.19", "Si +0.42"], "dipole_D": 1.62, "symmetry_number": 1}}, "the_parted_bond_in_the_product": "Ge–H 3.29 Å, order 0.00", "reaction_enthalpy_at_298_K_kJ_mol": {"ωB97M-V": -120.4, "PW6B95-D3(BJ)": -132.7, "PBE0-D3(BJ)": -147.6, "r²SCAN-D4": -152.4, "CCSD(T)": -135.1, "range": "32.0 kJ/mol, 23% of their mean size", "signs": "agree"}, "of_which_zero_point_kJ_mol": 10.2, "reaction_entropy_at_298_K_J_mol_K": -132.8, "ωB97M-V_reaction_free_energy_at_1_bar_kJ_mol": {"100 °C": -70.6, "200 °C": -57.1, "300 °C": -43.8, "400 °C": -30.7}, "paths": [{"whole_spin": "singlet", "tries": 192, "path": "The lowest found. A lower one may exist.", "stages": [{"saddle_between": "the reactants' complex and the product, by descents in DFT", "imaginary_mode_cm-1": "653i", "enthalpy_over_the_free_reactants_at_298_K_kJ_mol": {"ωB97M-V": 138.4, "PW6B95-D3(BJ)": 118.7, "PBE0-D3(BJ)": 106.6, "r²SCAN-D4": 101.7, "CCSD(T)": 132.7, "range": "36.7 kJ/mol, 31% of their mean size", "signs": "agree"}, "of_which_zero_point_kJ_mol": 3.1, "entropy_at_298_K_J_mol_K": -134.8, "parting": ["Ge–H 1.84 Å, order 0.37"], "forming": ["Ge–Si 2.44 Å, order 0.80", "Si–H 1.74 Å, order 0.55"], "charge_on_the_first_reactants_atoms_e": 0.11, "structure_Å": "Ge 0.00 0.00 0.00; H -0.42 0.09 1.79; H 1.27 0.77 0.42; H -0.44 0.60 -1.35; H 0.20 -1.51 -0.05; F -2.37 -1.31 2.22; Si -2.08 -0.04 1.27; F -2.57 1.23 2.13"}]}], "rates": {"°C": [100, 200, 300, 400], "log10_rate_constant_cm3_per_molecule_and_s": {"ωB97M-V": [-32.7, -28.5, -25.7, -23.7], "PW6B95-D3(BJ)": [-30.0, -26.3, -23.9, -22.1], "PBE0-D3(BJ)": [-28.3, -25.0, -22.8, -21.2], "r²SCAN-D4": [-27.6, -24.4, -22.3, -20.8], "CCSD(T)": [-31.9, -27.8, -25.1, -23.2], "range": [5.1, 4.1, 3.4, 2.9]}, "ωB97M-V_log10_chance_per_collision": [-23.3, -19.1, -16.3, -14.4], "ωB97M-V_limited_at_300_°C_by": "a saddle", "ωB97M-V_tunnelling_factor_at_the_highest_saddle": [1.3, 1.2, 1.1, 1.1]}, "doubts": ["A single product has to lose its energy in collisions, so at a reactor's low pressure the rate can be far lower, or the product may fall apart in another way."], "run_times": ["search over shapes, conformers and spins, with the learned potential OrbMol-v2, 3 runs (3 to 8 atoms): 10 to 11 s each on 4 vCPUs (AMD EPYC, Intel Xeon).", "ωB97X-D3(BJ) relaxations and vibrations, and single points in four functionals, in PySCF, 2 runs (3 to 5 atoms): 24 to 40 s each on 4 vCPUs (AMD EPYC).", "ωB97X-D3(BJ) relaxations and vibrations, and single points in four functionals, in PySCF (8 atoms): 110 s on 8 vCPUs (Intel Xeon).", "search for a reaction's path, with the learned potential OrbMol-v2, 2 runs (8 atoms): 123 to 202 s each on 16 vCPUs (AMD EPYC).", "ωB97X-D3(BJ) saddle search and vibrations, and single points in four functionals, in PySCF (8 atoms): 391 s on 8 vCPUs (Intel Xeon).", "CCSD(T) in a triple-zeta basis, and MP2 in that and a quadruple-zeta one, in PySCF, 2 runs (8 atoms): 239 to 245 s each on 8 vCPUs (AMD EPYC).", "CCSD(T) in a triple-zeta basis, and MP2 in that and a quadruple-zeta one, in PySCF, 2 runs (3 to 5 atoms): 43 to 44 s each on 4 vCPUs (AMD EPYC)."]}